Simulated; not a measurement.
{"formula": "Rh7Pt5", "space_group": "C2/m", "property": "Bader charges", "method": {"name": "r²SCAN, with Bader's analysis of the density", "program": "our DFT code", "known_error": "In our tests on over 100 crystals, our DFT code's and VASP's mean charges of an element differed by 0.01 e in the median, and by about 0.3 e at most, in perchlorates, where our DFT code's match a calculation with all the electrons."}, "notes": ["A Bader charge is not an oxidation state: in a salt it's usually smaller, and in an alloy it also counts how the atoms share the space.", "Our own script averages the atoms' charges, and gives any maximum of the density on a bond between two like atoms of a non-metal or metalloid to those atoms.", "Electrons between the atoms, as in an electride, count as an atom's unless the density has a maximum there.", "The values leave out spin–orbit coupling."], "caution": "The crystal's structure or ground state is in some doubt; see the notes after the results.", "structure": {"cell": {"a": 11.591, "b": 3.853, "c": 8.632, "beta": 116.58}, "sites": [["Rh", "2a", 0, 0, 0], ["Rh", "4i", 0.0832, 0, 0.7465], ["Rh", "4i", 0.1683, 0, 0.5005], ["Rh", "4i", 0.2516, 0, 0.2532], ["Pt", "2d", 0, 0.5, 0.5], ["Pt", "4i", 0.3336, 0, 1.0001], ["Pt", "4i", 0.415, 0, 0.7478]], "relaxed_in": "r²SCAN", "starting_structure": "a guess, made by putting other elements into another crystal's structure, and relaxing or resizing it with learned potentials"}, "values": {"mean_charges_e": {"Rh": 0.15, "Pt": -0.22}, "mean_basin_volumes_Å3": {"Rh": 13.5, "Pt": 15.6}}, "ground_state": {"method": "r²SCAN", "program": "our DFT code", "energy_above_hull_meV_per_atom": 3, "magnetic_order": "none"}, "notes_on_the_results": {"notes": ["The remaining notes are on the crystal's structure and ground state.", "Learned potentials relaxed some other structures of this formula and put them higher, and DFT didn't calculate them, so one may still be lower."]}, "run_times": {"this_property": ["Our DFT code, r²SCAN single point with Bader charges (12 atoms, 525 k-points): 28 s on 16 vCPUs (AMD EPYC)."]}}